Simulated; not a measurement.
{"formula": "Ca2GaBr", "space_group": "P2_1/m", "property": "Bader charges", "method": {"name": "r²SCAN+rVV10, with Bader's analysis of the density", "program": "our DFT code", "known_error": "In our tests on over 100 crystals, our DFT code's and VASP's mean charges of an element differed by 0.01 e in the median, and by about 0.3 e at most, in perchlorates, where our DFT code's match a calculation with all the electrons."}, "notes": ["Sites are numbered by element in the order of the structure's list, and are given only where an element's atoms differ by 0.05 e or more.", "A Bader charge is not an oxidation state: in a salt it's usually smaller, and in an alloy it also counts how the atoms share the space.", "Our own script averages the atoms' charges, and gives any maximum of the density on a bond between two like atoms of a non-metal or metalloid to those atoms.", "Electrons between the atoms, as in an electride, count as an atom's unless the density has a maximum there."], "caution": "The crystal's structure or ground state is in some doubt; see the notes after the results.", "values": {"mean_charges_e": {"Ca": 1.35, "Ga": -1.77, "Br": -0.93}, "charges_of_unlike_sites_e": {"Ca1": 1.32, "Ca2": 1.38}, "mean_basin_volumes_Å3": {"Ca": 15.9, "Ga": 37.8, "Br": 38.0}}, "structure": {"cell": {"a": 5.963, "b": 4.219, "c": 8.726, "beta": 101.65}, "sites": [["Ca", "2e", 0.17, 0.25, 0.1467], ["Ca", "2e", 0.3128, 0.25, 0.7032], ["Ga", "2e", 0.6332, 0.25, 0.0487], ["Br", "2e", 0.7766, 0.25, 0.5842]], "relaxed_in": "r²SCAN+rVV10", "starting_structure": "a guess, made by putting other elements into another crystal's structure, and relaxing or resizing it with learned potentials"}, "ground_state": {"method": "r²SCAN+rVV10", "program": "our DFT code", "energy_above_hull_meV_per_atom": 0, "magnetic_order": "none"}, "notes_on_the_results": {"notes": ["The remaining notes are on the crystal's structure and ground state.", "The ground state's bands, in r²SCAN+rVV10, touch or overlap only slightly, and that functional can close a real gap."]}, "run_times": {"this_property": ["Our DFT code, r²SCAN+rVV10 single point with Bader charges (8 atoms, 420 k-points): 17 s on 16 vCPUs (Intel Xeon)."]}}